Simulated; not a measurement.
{"series": "Pairs of Sn on a site of C with a defect between the sites in diamond, at the charge 0", "what_changes": "the partner", "about": "These values are gathered from the members' own records, and the series may have further members that aren't given here. A pair of members is compared in the methods that have both. The methods disagree on it if two put it in opposite orders, each by more than any stated margin, and it's otherwise too close to tell if one is within that margin. Signs are counted likewise. A percentage is null where the mean size is within the margin. Agreement between methods doesn't show that they're right.", "quantities": [{"quantity": "the relaxation volume, in Å³", "methods_and_checks": ["Plane-wave PAW DFT, from supercells' stresses, with each method on its own lattice. Against measurements, and as a share of their mean size, HSE06 missed the volumes of 12 dopants in Si, Ge, GaAs and diamond by 20% on average, the pressure shifts of 16 levels in Si, Ge, GaAs and InP by 19%, and the traceless dipoles of 6 defects in Si and diamond by 26%, with every clear sign right. Most of those levels' shifts are largely the band's own. No other host was checked, and so no oxide or nitride."], "members": [{"member": "an interstitial C", "HSE06": 26.6, "DD-r²SCAN": 26.9, "r²SCAN": 27.4}, {"member": "an interstitial H", "note": "In the search this pair lay above its separated parts at every Fermi level, so it isn't bound, and would last only while they can't move.", "HSE06": 21.1, "DD-r²SCAN": 21.4, "r²SCAN": 21.8}], "agreement": {"margin": 0.7, "all methods": {"on_each_member's_sign": {"agree": 2, "disagree": 0}, "on_each_pair's_order": {"agree": 1, "disagree": 0}}, "DD-r²SCAN against HSE06": {"on_each_member's_sign": {"agree": 2, "disagree": 0}, "on_each_pair's_order": {"agree": 1, "disagree": 0}, "mean_difference": 0.3, "mean_absolute_difference_as_percent_of_the_mean_size": 1.3, "mean_absolute_difference_in_changes_between_members_as_percent_of_their_mean_size": 0.0}, "r²SCAN against HSE06": {"on_each_member's_sign": {"agree": 2, "disagree": 0}, "on_each_pair's_order": {"agree": 1, "disagree": 0}, "mean_difference": 0.75, "mean_absolute_difference_as_percent_of_the_mean_size": 3.1, "mean_absolute_difference_in_changes_between_members_as_percent_of_their_mean_size": 1.8}}}]}